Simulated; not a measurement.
{"formula": "TaPd5Cu2", "space_group": "I4/mmm", "property": "plasma frequency and Fermi velocity", "method": {"name": "r²SCAN", "program": "The DFT code and BoltzTraP2 26.3.1", "known_error": "In our tests on 28 metals, its plasma frequencies missed the measured ones by 13% in the median and were mostly too high, most of all in the magnets Fe and FeSn, at 1.7 and 2.6 times the measured."}, "notes": ["BoltzTraP2 interpolated the bands from 525 irreducible k-points. The sums over the Fermi surface are at 300 K, without spin–orbit coupling. The plasma frequency is Drude's, unscreened. All electrons are taken to have one mean free path λ, which isn't calculated. Correlations that make electrons heavier are left out."], "values": {"plasma_frequency_eV": 3.34, "rms_fermi_velocity_1e5_m_per_s": 4.42, "resistivity_times_mean_free_path_1e-16_ohm_m2": 21.4, "lowest_plasma_frequency_eV": 3.16, "highest_plasma_frequency_eV": 3.68, "resistivity_times_mean_free_path_along_best_axis_1e-16_ohm_m2": 21.3, "resistivity_times_mean_free_path_along_worst_axis_1e-16_ohm_m2": 21.5}, "structure": {"cell": {"a": 3.961, "c": 14.518}, "sites": [["Ta", "2a", 0, 0, 0], ["Pd", "2b", 0, 0, 0.5], ["Pd", "8g", 0, 0.5, 0.1303], ["Cu", "4e", 0, 0, 0.2526]], "relaxed_in": "r²SCAN", "starting_structure": "a guess, made by putting other elements into another crystal's structure, and relaxing or resizing it with learned potentials"}, "ground_state": {"method": "r²SCAN", "program": "dft", "energy_above_hull_meV_per_atom": 0, "magnetic_order": "none"}, "notes_on_the_results": {"notes": ["The plasma frequency is 3.16 eV in the ab plane and 3.68 along c, with a root mean square of 3.34. On their own k-mesh, these sums have 0.31 states per eV and atom at the Fermi level.", "The resistivity times λ is 21.5 × 10⁻¹⁶ Ω m² in the ab plane and 21.3 along c, with a harmonic mean of 21.4."]}, "run_times": {"this_property": ["r²SCAN single point with band energies, 2 runs (8 atoms, 400 k-points): 13 s (bands at 87 k-points) and 23 s (bands at 161 k-points) on 4 vCPUs (AMD EPYC).", "r²SCAN single point with band energies, 3 runs (8 atoms, 400 k-points): from 12 s (bands at 320 k-points) to 18 s (bands at 525 k-points) on 16 vCPUs (AMD EPYC), summing to 43 s.", "BoltzTraP2, band interpolation and Boltzmann transport, 3 runs (8 atoms, 3 bands): from 5 s (161 irreducible k-points) to 6 s (525 irreducible k-points) on 4 vCPUs (Intel Xeon), summing to 17 s.", "Together these used 15 vCPU-minutes."]}}